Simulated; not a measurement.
{"series": "Pairs of Li on a site of Zn with a defect on a site of Zn in wurtzite ZnO, at the charge -2", "what_changes": "the partner", "about": "These values are gathered from the members' own records, and the series may have further members that aren't given here. A pair of members is compared in the methods that have both. The methods disagree on it if two put it in opposite orders, each by more than any stated margin, and it's otherwise too close to tell if one is within that margin. Signs are counted likewise. A percentage is null where the mean size is within the margin. Agreement between methods doesn't show that they're right.", "quantities": [{"quantity": "the relaxation volume with the Fermi level tied to the valence band's edge, in Å³", "methods_and_checks": ["Plane-wave PAW DFT, from supercells' stresses, with each method on its own lattice. Against measurements, and as a share of their mean size, HSE06 missed the volumes of 12 dopants in Si, Ge, GaAs and diamond by 20% on average, the pressure shifts of 16 levels in Si, Ge, GaAs and InP by 19%, and the traceless dipoles of 6 defects in Si and diamond by 26%, with every clear sign right. Most of those levels' shifts are largely the band's own. No other host was checked, and so no oxide or nitride."], "members": [{"member": "Ag on a site of Zn", "note": "In the search this pair lay above its separated parts at every Fermi level, so it isn't bound, and would last only while they can't move.", "HSE06": 4.4, "DD-r²SCAN": 3.7, "r²SCAN": 2.5}, {"member": "Li on a site of Zn", "note": "In the search this pair lay above its separated parts at every Fermi level, so it isn't bound, and would last only while they can't move.", "HSE06": -5.7, "DD-r²SCAN": -6.1, "r²SCAN": -7.2, "HSEsol": -5.9}, {"member": "Na on a site of Zn", "note": "In the search this pair lay above its separated parts at every Fermi level, so it isn't bound, and would last only while they can't move.", "HSE06": 2.3, "DD-r²SCAN": 1.7, "r²SCAN": 0.8, "HSEsol": 1.9}, {"member": "a vacancy of Zn", "HSE06": 0.2, "DD-r²SCAN": -0.6, "r²SCAN": -3.3}], "agreement": {"margin": 0.7, "all methods": {"on_each_member's_sign": {"agree": 3, "disagree": 0, "too_close_to_tell": 1}, "on_each_pair's_order": {"agree": 6, "disagree": 0}}, "DD-r²SCAN against HSE06": {"on_each_member's_sign": {"agree": 3, "disagree": 0, "too_close_to_tell": 1}, "on_each_pair's_order": {"agree": 6, "disagree": 0}, "mean_difference": -0.625, "mean_absolute_difference_as_percent_of_the_mean_size": 19.8, "mean_absolute_difference_in_changes_between_members_as_percent_of_their_mean_size": 4.0}, "r²SCAN against HSE06": {"on_each_member's_sign": {"agree": 3, "disagree": 0, "too_close_to_tell": 1}, "on_each_pair's_order": {"agree": 6, "disagree": 0}, "mean_difference": -2.1, "mean_absolute_difference_as_percent_of_the_mean_size": 66.7, "mean_absolute_difference_in_changes_between_members_as_percent_of_their_mean_size": 19.8}, "HSEsol against HSE06": {"on_each_member's_sign": {"agree": 2, "disagree": 0}, "on_each_pair's_order": {"agree": 1, "disagree": 0}, "mean_difference": -0.3, "mean_absolute_difference_as_percent_of_the_mean_size": 7.5, "mean_absolute_difference_in_changes_between_members_as_percent_of_their_mean_size": 2.5}}}]}